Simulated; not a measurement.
{"formula": "La4Ge2As", "space_group": "I-42d", "property": "magnetic ground state among collinear orders", "method": {"name": "r²SCAN", "program": "dft", "known_error": "On metals with no moment on V to Ni or in an f shell in our tests, it told rightly whether a magnet has a net moment or is an antiferromagnet in 4 of 7, gave moments to 7 of 18 that have no magnetic order, and made weak magnets' moments several times too large. Its competing phases and elements may have used any of our builds. Put on one zero, their energies agreed within 0.13 meV per atom in nine of ten, but about one magnetic run in fifty ended in another state."}, "notes": ["The moments are spins alone, and a site's is that within a sphere whose radius is about 0.4 of its atom's shortest bond.", "The polarisation is averaged over about 0.1 eV."], "caution": "Some of these results are doubtful; see the notes after them.", "values": {"magnetic_order": "ferromagnetic", "kind_of_order_is_decided_in_this_method": false, "net_moment_μB_per_formula_unit": 0.6, "magnetisation_T": 0.034, "site_moments_μB": {"La": 0.06}, "spin_polarisation_at_fermi_level_percent": 20, "list_of_orders": [{"order": "parallel spins", "energy_meV_per_magnetic_atom": 0}, {"order": "no moments", "energy_meV_per_magnetic_atom": 1.4}]}, "structure": {"cell": {"a": 9.344, "c": 9.33}, "sites": [["La", "16e", 0.0676, 0.1846, 0.3095], ["Ge", "8d", 0.3742, 0.25, 0.125], ["As", "4a", 0, 0, 0]], "relaxed_in": "r²SCAN", "starting_structure": "a guess, made by putting other elements into another crystal's structure, and relaxing or resizing it with learned potentials"}, "ground_state": {"method": "r²SCAN", "program": "dft", "energy_above_hull_meV_per_atom": 14}, "notes_on_the_results": {"notes": ["By their coarse meshes of k-points, the list's energies can be several meV off.", "The magnetic order is undecided, since the lowest states are too close to rank with confidence. One of them has no moments, and the values are for another. DFT often gives a metal weak moments that the real one lacks, so this one's may not be real.", "This is the lowest state found from seven collinear starts. The list's distances and energies, per La, are from rougher runs with fewer k-points, on the structure relaxed from parallel spins. With the full k-points, and relaxed only where that promised a gain, the best other state lies 1.3 meV per La higher."]}}